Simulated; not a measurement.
{"formula": "BaBi6O4(AsO4)4", "space_group": "P-1", "property": "orbital make-up of the electronic states", "method": {"name": "r²SCAN, with Löwdin's projections of the states", "program": "our DFT code", "known_error": "In our tests on 61 crystals, our DFT code and VASP agreed within 0.05 eV on a centre and 1 point on a share nine times in ten, but another choice of orbitals often changes a share by 10 to 60% of itself, and typically moves a centre by 0.1 eV, or by 0.3 for an early metal's d and 0.7 for a metal's p."}, "notes": ["Our DFT code projects the states on free atoms' orbitals, made orthogonal by Löwdin's method, and our own script averages over energy, so counts and shares are approximate.", "A shell's centre is the mean energy of the middle 80% of its filled states, over all its element's atoms, and its marks are the means around their 10% and 90% points. Its count includes its share of the bonds, so a formally empty shell has one too.", "What a shell has below the lowest energy that is counted, as in the 2s bands of N, O and F, is left out, so its count can be short.", "Energies are from the valence-band top, and states are counted down to −12 eV, or −17 for Ba 5p, Bi 6s and As 4s. A shell may have gaps between its marks, so its centre is a mean and needn't be a level. Weight in a distant band can pull a mark far out, and the centre too.", "The shares of the highest filled and the lowest empty state are means over any states that are degenerate with them. Those within 0.3 eV can differ, since a flatter band nearby can outweigh that state.", "The rest of the states lies in shells that aren't named, such as most elements' outer s, or in no orbital, as between the atoms. Most metals' empty p shells aren't projected on, so their neighbours' counts and shares take in part of that weight.", "The empty d shell of Ba is projected on for the shares, and not for the counts.", "The d shell of Ba is wide enough to take in part of the neighbours' states, so its weight in the filled states can be too high.", "These states are calculated without spin–orbit coupling, which would split Ba 5p and Bi 6p.", "The remaining notes are on the crystal's structure and ground state.", "With spin–orbit coupling a gap in r²SCAN is usually too narrow, so it needn't be nearer the real one than the gap without."], "caution": "The crystal's structure or ground state is in some doubt; see the notes after the results.", "structure": {"cell": {"a": 7.19, "b": 7.91, "c": 9.37, "alpha": 107.18, "beta": 93.46, "gamma": 111.48}, "sites": [["Ba", "1a", 0, 0, 0], ["Bi", "2i", 0.2032, 0.708, 0.6699], ["Bi", "2i", 0.3324, 0.1178, 0.5131], ["Bi", "2i", 0.4393, 0.7959, 0.0802], ["As", "2i", 0.0453, 0.2752, 0.7547], ["As", "2i", 0.3554, 0.4075, 0.2647], ["O", "2i", 0.0583, 0.7961, 0.4318], ["O", "2i", 0.1273, 0.2669, 0.2885], ["O", "2i", 0.135, 0.8212, 0.1513], ["O", "2i", 0.157, 0.5188, 0.8312], ["O", "2i", 0.2149, 0.1702, 0.7555], ["O", "2i", 0.3348, 0.9061, 0.8969], ["O", "2i", 0.3606, 0.3246, 0.0773], ["O", "2i", 0.3849, 0.6408, 0.3164], ["O", "2i", 0.4455, 0.9693, 0.6326], ["O", "2i", 0.4608, 0.6149, 0.6299]], "relaxed_in": "r²SCAN", "starting_structure": "a guess, made by putting other elements into another crystal's structure, and relaxing or resizing it with learned potentials"}, "values": {"filled_shells": {"Ba 5p": {"electrons_per_atom": 5.9, "centre_eV": -9.99, "lower_mark_eV": -10.1, "upper_mark_eV": -8.2}, "Bi 6s": {"electrons_per_atom": 1.8, "centre_eV": -7.78, "lower_mark_eV": -9.9, "upper_mark_eV": -0.6}, "Bi 6p": {"electrons_per_atom": 1.3, "centre_eV": -3.34, "lower_mark_eV": -5.8, "upper_mark_eV": -1.1}, "As 4s": {"electrons_per_atom": 0.5, "centre_eV": -8.2, "lower_mark_eV": -9.8, "upper_mark_eV": -6.6}, "As 4p": {"electrons_per_atom": 1.2, "centre_eV": -4.55, "lower_mark_eV": -5.6, "upper_mark_eV": -2.6}, "O 2p": {"electrons_per_atom": 5.0, "centre_eV": -2.28, "lower_mark_eV": -5.9, "upper_mark_eV": -0.6}}, "shares_within_0.3_eV_of_the_valence_band_top_percent": {"O 2p": 79, "Bi 6s": 14, "Bi 6p": 5, "the rest": 2}, "shares_within_0.3_eV_of_the_conduction_band_bottom_percent": {"Bi 6p": 62, "O 2p": 13, "As 4s": 5, "Bi 6s": 1, "Ba 5d": 1, "As 4p": 1, "the rest": 16}, "shares_of_the_highest_filled_state_percent": {"O 2p": 79, "Bi 6s": 14, "Bi 6p": 4, "the rest": 2}, "shares_of_the_lowest_empty_state_percent": {"Bi 6p": 59, "O 2p": 13, "As 4s": 9, "As 4p": 1, "Ba 5d": 1, "the rest": 17}}, "ground_state": {"method": "r²SCAN", "program": "our DFT code", "energy_above_hull_meV_per_atom": 0, "magnetic_order": "none"}, "notes_on_the_results": {"notes": ["The highest energy at which Ba 5p holds most of the states is −9.93 eV, with no empty range between that and the next filled states.", "The remaining notes are on the crystal's structure and ground state.", "The ground state's band edges weren't searched for again with spin–orbit coupling, so its gap with that may be too wide.", "Without spin–orbit coupling, a wide gap in r²SCAN of an oxide of Bi is typically within about 10% of the measured edge of absorption."]}, "run_times": {"this_property": ["Our DFT code, r²SCAN single point with density of states, 2 runs (31 atoms, 48 k-points, 504-point k-mesh for the density of states): 2.0 to 2.2 min each on 16 vCPUs (AMD EPYC).", "Of these, the runs added for the analysis of the shells (methods run: r²SCAN) used 33 vCPU-minutes.", "Of these, the runs added for the analysis of the band edges (methods run: r²SCAN) used 35 vCPU-minutes.", "A calculation may also rest on runs that weren't added for it."]}}